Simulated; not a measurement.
{"material": "R-3m Pt₂Te₃(0001) on Fm-3m MgO(100)", "family": "metals on semiconductors and insulators", "design": {"substrate": "MgO", "film": "Pt2Te3", "fit": 1}, "method": "One abrupt interface between two stoichiometric slabs in vacuum, at 0 K, with the film strained to the substrate. Indices are on the axes of each space group's standard setting. Each crystal was relaxed beforehand in r²SCAN+rVV10 in VASP. The learned potential PET-MAD ranked its faces and endings, and with D3 chose the arrangement, and but for magnetic metals and some other magnets set the film's thinning and inner displacements and each slab's far face, which DFT holds as they are. r²SCAN+rVV10 in our DFT code (PAW, 480 eV, dipole correction) relaxed up to 6 Å on each side of the interface, and the same atoms of each slab alone, for up to three pairs of endings. The values are those of the pair with the highest work of separation less the cost of its two cuts, which is the potential's less what the bare slabs gain in DFT. Band edges are those of the unstrained bulk crystals in HSE06, plus any spin–orbit shift from r²SCAN in VASP, lined up by the atoms' potentials in each slab's middle, and followed to the interface along any field there.", "check_against_measurements": {"summary": "The barriers were compared with published measurements on 249 pairs, whatever face was measured and with a pair's two barriers related by its measured gap, and were 0.45 eV off for electrons and 0.53 for holes (root mean square), with the largest misses on wide gaps. Their differences between two substrates under one metal beat predicting none, though for electrons only narrowly without the gaps of over 5 eV, but those between two metals on one substrate didn't: they were 0.44 eV off against 0.38, though 70% of those measured at 0.2 eV or more had the right sign. The works were compared with those of 62 pairs, mostly from liquid drops on ceramics or glass and then raised by 28% (the median by which the solid metals' calculated surface energies exceed their liquids' measured surface tensions), and were 0.76 J/m² too high on average, most of all on nitrides, SiC and diamond, and their differences were worse than predicting none (1.04 against 0.54 J/m²). The dipole is unchecked. Where two metals' barriers were calculated to differ by 0.65 eV or more, the measured difference was typically a third of that, so a ranking of metals is the calculation's, and may not hold in real contacts. The 25 electron barriers that were calculated at 0.6 eV or less, with 1.5 eV or more for holes, were 0.5 eV too low on average. About a fifth of the library was added after this comparison: most of its magnets, ordered alloys and semimetals, every crystal of over 24 atoms, and those with Pr, Nd or a noble gas. Eleven electron barriers with those metals, seven of them Cr's, were then 0.77 eV off, or 0.43 without Cr on BN, which was 2.2 eV too low. Three more were stopped unfinished.", "properties": {"electron barrier": {"bar": "missed, with an error in a change of substrate of 0.63 eV, against a bar of 0.40 and 1.31 for predicting no change", "least_change_taken_as_resolved": "0.65 eV"}, "hole barrier": {"bar": "missed, with an error in a change of substrate of 0.80 eV, against a bar of 0.40 and 1.71 for predicting no change", "least_change_taken_as_resolved": "0.8 eV"}}, "failed": {"a barrier's change between two metals on one substrate": "an error of 0.44 eV, against a bar of 0.40 and 0.38 for predicting no change", "work of separation": "an error in a change of 1.04 J/m², against a bar of 0.45 and 0.54 for predicting no change"}}, "known_limit": "Against measurements of liquid metals on crystals with a gap, this method's works of separation did worse than predicting no change. They are those of ideal, clean faces, and can be many times the measured ones, above all on diamond, SiC and nitrides. Our DFT code often warns that a k-mesh, which is shifted off Γ, lacks the crystal's symmetry. For 107 bulk crystals with that warning, the HSE06 gaps were within 0.1 eV of VASP's. Its effect on the slabs is untested.", "warnings": ["Nothing tests how far the two crystals would react in time, or whether this interface could be grown. Other faces, endings or oxygen contents can give very different values."], "substrate": {"formula": "MgO", "space_group": "Fm-3m", "lattice_lengths_A": [4.185, 4.185, 4.185], "face": "(100)", "cells_in_the_ending": 1, "outer_planes_before_relaxing": "MgO, MgO at 2.1 Å", "on_the_relaxed_bare_face": "each element's outermost atom lies at a depth of 0.0 Å for O and 0.0 Å for Mg", "hse06_gap_eV": 6.69, "r2scan_rvv10_gap_without_spin_orbit_coupling_eV": 5.78, "spin_orbit_coupling_included": false, "bare_ionisation_energy_eV": 6.3, "bare_electron_affinity_eV": -0.39}, "film": {"formula": "Pt2Te3", "space_group": "R-3m", "lattice_lengths_A": [4.014, 4.014, 51.778], "face": "(0001)", "cells_in_the_ending": 1, "outer_planes_before_relaxing": "Te, Pt at 1.4 Å, Te at 2.7 Å", "on_the_relaxed_bare_face": "each element's outermost atom lies at a depth of 0.0 Å for Te and 1.3 Å for Pt", "note": "The lattice lengths are the unstrained crystal's, and the bare levels the strained film's.", "bare_work_function_eV": 4.71}, "fit": "3 cells of Pt₂Te₃(0001) on 5 of MgO(100), with [1-210] along [001], in 43.8 Å² and 120 atoms; the film is strained by +4.3% and +0.3% in the plane and −2.7% along its normal", "values": {"electron_barrier_eV": 4.61, "hole_barrier_eV": 2.08, "work_of_separation_J_per_m2": 0.35, "shortest_distance_across_A": 3.27, "interface_dipole_eV": 0.49}, "standard_errors": {}, "definitions": {"electron_barrier_eV": "The substrate's conduction edge less the Fermi level.", "hole_barrier_eV": "The Fermi level less the substrate's valence edge.", "work_of_separation_J_per_m2": "The energy to part the interface into two relaxed slabs, with the film still strained.", "shortest_distance_across_A": "The shortest distance between an atom of the substrate and one of the film.", "interface_dipole_eV": "How far joining raises the film's levels against the substrate's, from where a common vacuum level puts them."}, "search": ["the learned potential PET-MAD, with D3's dispersion, relaxed 32 placings, and has a work of separation of 0.55 J/m² for this one", "MgO ends, before relaxing and in one cell of its face, in MgO, MgO at 2.1 Å", "Pt₂Te₃ ends, before relaxing and in one cell of its face, in Te, Pt at 1.4 Å, Te at 2.7 Å"], "other_endings": [], "bonding": "shortest distance across 3.27 Å (Te–Mg, the film's atom first); contacts within 1.17 times their covalent radii and 0.7 Å of both atoms' shortest: none", "structure": {"cell_A": [[2.959, 2.959, 0.0], [-8.877, 5.918, 0.0], [0.0, 0.0, 48.0]], "symbols": "Mg O Mg O Mg O Mg O Mg O Mg O Mg O Mg O Mg O Mg O Mg O Mg O Mg O Mg O Mg O Mg O Mg O Mg O Mg O Mg O Mg O Mg O Mg O Mg O Mg O Mg O Mg O Mg O Mg O Mg O Mg O Mg O Mg O Mg O Mg O Mg O Mg O Mg O Mg O Mg O Mg O Mg O Mg O Mg O Mg O Te Pt Te Te Pt Pt Te Te Pt Te Te Pt Te Te Pt Pt Te Te Pt Te Te Pt Te Te Pt Pt Te Te Pt Te", "substrate_atoms": 90, "positions_from_the_learned_potential_A": [[-5.92, 5.92, 6.85], [-4.44, 7.4, 6.84], [-4.44, 7.4, 8.94], [-5.92, 5.92, 8.96], [-5.92, 5.92, 11.04], [-4.44, 7.4, 11.05], [-4.44, 7.4, 13.14], [-8.88, 5.92, 13.14], [-5.92, 5.92, 15.23], [-4.44, 7.4, 15.23], [-4.44, 7.4, 17.32], [-2.96, 5.92, 17.32], [-5.92, 5.92, 19.42], [-4.44, 7.4, 19.39], [-4.44, 7.4, 21.51], [-5.92, 5.92, 21.47], [-5.91, 5.91, 23.59], [-4.42, 7.38, 23.56], [-2.96, 2.96, 6.85], [-1.48, 4.44, 6.84], [-1.48, 4.44, 8.94], [-2.96, 2.96, 8.96], [-2.96, 2.96, 11.04], [-1.48, 4.44, 11.05], [-1.48, 4.44, 13.14], [-2.96, 5.92, 13.14], [-2.96, 2.96, 15.23], [-1.48, 4.44, 15.23], [-1.48, 4.44, 17.32], [-0.0, 2.96, 17.32], [-2.95, 2.95, 19.43], [-1.48, 4.44, 19.4], [-1.47, 4.43, 21.53], [-2.95, 2.96, 21.49], [-2.97, 2.97, 23.62], [-1.49, 4.45, 23.6], [-2.96, 5.92, 6.85], [-4.44, 4.44, 6.84], [-4.44, 4.44, 8.94], [-2.96, 5.92, 8.96], [-2.96, 5.92, 11.04], [-4.44, 4.44, 11.05], [-4.44, 4.44, 13.14], [-5.92, 5.92, 13.14], [-2.96, 5.92, 15.23], [-4.44, 4.44, 15.23], [-4.44, 4.44, 17.32], [-2.96, 2.96, 17.32], [-2.96, 5.92, 19.42], [-4.44, 4.44, 19.39], [-4.44, 4.44, 21.5], [-2.95, 5.92, 21.47], [-2.96, 5.92, 23.58], [-4.44, 4.45, 23.55], [2.96, 2.96, 6.85], [1.48, 1.48, 6.84], [1.48, 1.48, 8.94], [2.96, 2.96, 8.96], [2.96, 2.96, 11.04], [1.48, 1.48, 11.05], [1.48, 1.48, 13.14], [0.0, 2.96, 13.14], [0.0, 0.0, 15.23], [1.48, 1.48, 15.23], [1.48, 1.48, 17.32], [-5.92, 5.92, 17.32], [-0.0, 0.0, 19.43], [1.48, 1.48, 19.4], [1.47, 1.48, 21.54], [-0.0, 0.0, 21.5], [-5.91, 8.87, 23.67], [-7.39, 7.39, 23.61], [-0.0, 2.96, 6.85], [-1.48, 1.48, 6.84], [-1.48, 1.48, 8.94], [-0.0, 2.96, 8.96], [-0.0, 2.96, 11.04], [-1.48, 1.48, 11.05], [-1.48, 1.48, 13.14], [-2.96, 2.96, 13.14], [0.0, 2.96, 15.23], [-1.48, 1.48, 15.23], [-1.48, 1.48, 17.32], [2.96, 2.96, 17.32], [0.0, 2.96, 19.44], [-1.48, 1.48, 19.4], [-1.47, 1.48, 21.55], [0.0, 2.96, 21.51], [-0.0, 2.96, 23.69], [-1.48, 1.48, 23.62], [-4.34, 4.27, 41.16], [-3.66, 6.55, 39.82], [-5.95, 5.87, 38.49], [-4.27, 4.21, 35.84], [-3.59, 6.49, 34.68], [-1.93, 4.83, 33.25], [-4.21, 4.14, 32.1], [-3.54, 6.42, 29.46], [-5.82, 5.74, 28.1], [-4.11, 4.03, 26.83], [-0.39, 3.28, 41.16], [-2.67, 2.6, 39.82], [-2.0, 4.89, 38.49], [-0.32, 3.22, 35.84], [-2.6, 2.54, 34.68], [-0.94, 0.88, 33.25], [-0.26, 3.16, 32.1], [-2.54, 2.46, 29.51], [-1.86, 4.74, 28.17], [-0.19, 3.08, 26.82], [-5.32, 8.21, 41.16], [1.27, 1.62, 39.82], [-1.01, 0.94, 38.49], [-5.25, 8.15, 35.84], [1.35, 1.55, 34.68], [-5.87, 5.81, 33.25], [-5.19, 8.09, 32.1], [1.41, 1.47, 29.48], [-0.88, 0.8, 28.16], [-5.17, 8.05, 26.79]], "relaxed_positions_A": [[-5.92, 5.92, 6.85], [-4.44, 7.4, 6.84], [-4.44, 7.4, 8.94], [-5.92, 5.92, 8.96], [-5.92, 5.92, 11.04], [-4.44, 7.4, 11.05], [-4.44, 7.4, 13.14], [-8.88, 5.92, 13.14], [-5.92, 5.92, 15.23], [-4.44, 7.4, 15.23], [-4.44, 7.4, 17.32], [-2.96, 5.92, 17.32], [-5.92, 5.92, 19.42], [-4.44, 7.4, 19.42], [-4.44, 7.4, 21.52], [-5.92, 5.92, 21.52], [-5.92, 5.92, 23.6], [-4.43, 7.39, 23.63], [-2.96, 2.96, 6.85], [-1.48, 4.44, 6.84], [-1.48, 4.44, 8.94], [-2.96, 2.96, 8.96], [-2.96, 2.96, 11.04], [-1.48, 4.44, 11.05], [-1.48, 4.44, 13.14], [-2.96, 5.92, 13.14], [-2.96, 2.96, 15.23], [-1.48, 4.44, 15.23], [-1.48, 4.44, 17.32], [0.0, 2.96, 17.32], [-2.96, 2.96, 19.42], [-1.48, 4.44, 19.42], [-1.48, 4.44, 21.52], [-2.96, 2.96, 21.52], [-2.96, 2.96, 23.61], [-1.49, 4.45, 23.65], [-2.96, 5.92, 6.85], [-4.44, 4.44, 6.84], [-4.44, 4.44, 8.94], [-2.96, 5.92, 8.96], [-2.96, 5.92, 11.04], [-4.44, 4.44, 11.05], [-4.44, 4.44, 13.14], [-5.92, 5.92, 13.14], [-2.96, 5.92, 15.23], [-4.44, 4.44, 15.23], [-4.44, 4.44, 17.32], [-2.96, 2.96, 17.32], [-2.96, 5.92, 19.42], [-4.44, 4.44, 19.42], [-4.44, 4.44, 21.51], [-2.96, 5.92, 21.51], [-2.96, 5.92, 23.59], [-4.44, 4.44, 23.62], [2.96, 2.96, 6.85], [1.48, 1.48, 6.84], [1.48, 1.48, 8.94], [2.96, 2.96, 8.96], [2.96, 2.96, 11.04], [1.48, 1.48, 11.05], [1.48, 1.48, 13.14], [0.0, 2.96, 13.14], [0.0, 0.0, 15.23], [1.48, 1.48, 15.23], [1.48, 1.48, 17.32], [-5.92, 5.92, 17.32], [-0.0, 0.0, 19.42], [1.48, 1.48, 19.42], [1.48, 1.48, 21.53], [0.0, -0.0, 21.53], [-5.92, 8.88, 23.62], [-7.39, 7.39, 23.66], [-0.0, 2.96, 6.85], [-1.48, 1.48, 6.84], [-1.48, 1.48, 8.94], [-0.0, 2.96, 8.96], [-0.0, 2.96, 11.04], [-1.48, 1.48, 11.05], [-1.48, 1.48, 13.14], [-2.96, 2.96, 13.14], [0.0, 2.96, 15.23], [-1.48, 1.48, 15.23], [-1.48, 1.48, 17.32], [2.96, 2.96, 17.32], [0.0, 2.96, 19.42], [-1.48, 1.48, 19.43], [-1.48, 1.48, 21.53], [0.0, 2.96, 21.53], [-0.0, 2.96, 23.63], [-1.48, 1.48, 23.65], [-4.31, 4.24, 41.22], [-3.64, 6.52, 39.88], [-5.92, 5.84, 38.55], [-4.24, 4.18, 35.89], [-3.56, 6.46, 34.74], [-1.9, 4.8, 33.31], [-4.18, 4.11, 32.16], [-3.54, 6.42, 29.52], [-5.82, 5.74, 28.18], [-4.14, 4.06, 26.89], [-0.37, 3.25, 41.22], [-2.65, 2.57, 39.88], [-1.98, 4.86, 38.55], [-0.3, 3.19, 35.89], [-2.57, 2.51, 34.74], [-0.92, 0.85, 33.31], [-0.24, 3.13, 32.16], [-2.54, 2.46, 29.56], [-1.87, 4.75, 28.23], [-0.21, 3.09, 26.9], [-5.3, 8.18, 41.22], [1.3, 1.59, 39.88], [-0.99, 0.91, 38.55], [-5.23, 8.12, 35.89], [1.37, 1.52, 34.74], [-5.85, 5.78, 33.31], [-5.17, 8.06, 32.16], [1.41, 1.48, 29.54], [-0.88, 0.81, 28.23], [-5.16, 8.04, 26.87]], "largest_force_eV_per_A": 0.059}, "run_times": ["structure search with the learned potential PET-MAD and D3 (120 atoms): 109 s on 16 vCPUs (Intel Xeon).", "r²SCAN+rVV10 potentials and edges of a bulk crystal in our DFT code (2 atoms): 6 s on 16 vCPUs (Intel Xeon).", "HSE06 band edges of a bulk crystal in our DFT code (2 atoms): 4 s on 16 vCPUs (AMD EPYC).", "r²SCAN+rVV10 relaxation of a slab in our DFT code, 3 runs (30 to 120 atoms): 44 to 485 s each on 16 vCPUs (AMD EPYC, Intel Xeon).", "r²SCAN+rVV10 single point of a slab in our DFT code, 3 runs (30 to 120 atoms): 37 to 318 s each on 16 vCPUs (AMD EPYC)."]}